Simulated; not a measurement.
{"material": "Pa-3 MgSe₂(100) on Pm-3m RbCaF₃(100)", "family": "junctions of semiconductors and insulators", "design": {"substrate": "RbCaF3", "film": "MgSe2", "fit": 1}, "method": "One abrupt interface between two stoichiometric slabs in vacuum, at 0 K, with the film strained to the substrate. Indices are on the axes of each space group's standard setting. Each crystal was relaxed beforehand in r²SCAN+rVV10 in VASP. The learned potential PET-MAD ranked its faces and endings, and with D3 chose the arrangement, and but for magnetic metals and some other magnets set the film's thinning and inner displacements and each slab's far face, which DFT holds as they are. r²SCAN+rVV10 in our DFT code (PAW, 480 eV, dipole correction) relaxed up to 6 Å on each side of the interface, and the same atoms of each slab alone, for up to three pairs of endings. The values are those of the pair with the highest work of separation less the cost of its two cuts, which is the potential's less what the bare slabs gain in DFT. Band edges are those of the unstrained bulk crystals in HSE06, plus any spin–orbit shift from r²SCAN in VASP, lined up by the atoms' potentials in each slab's middle, and followed to the interface along any field there.", "check_against_measurements": {"summary": "The valence offsets were compared with published measurements on 103 pairs, whatever face was measured, and the conduction offsets on 40, many of them derived from measured gaps. They were 0.91 and 0.93 eV off (root mean square). Half of the valence offsets were within 0.38 eV, but 19 missed by over 1 eV, and the worst by 3.9 eV. Sorted afterwards, those with a face that is said to be made neutral by a partly filled plane, or with a warning of a field, did no better than predicting no change, and those with a gap of over 6 eV were about 1.2 eV off. The work and the dipole are unchecked. About a fifth of the library was added after this comparison: most of its magnets, ordered alloys and semimetals, every crystal of over 24 atoms, and those with Pr, Nd or a noble gas.", "properties": {"valence offset": {"bar": "missed, with a mean error in a change of 0.92 eV, against a bar of 0.35 and 1.76 for predicting no change", "least_change_taken_as_resolved": "0.95 eV"}, "conduction offset": {"bar": "missed, with a mean error in a change of 0.70 eV, against a bar of 0.35 and 1.42 for predicting no change", "least_change_taken_as_resolved": "0.95 eV"}}}, "warnings": ["Nothing tests how far the two crystals would react in time, or whether this interface could be grown. Other faces, endings or oxygen contents can give very different values."], "substrate": {"formula": "RbCaF3", "space_group": "Pm-3m", "lattice_lengths_A": [4.438, 4.438, 4.438], "face": "(100)", "cells_in_the_ending": 1, "outer_planes_before_relaxing": "CaF₂, RbF at 2.2 Å", "on_the_relaxed_bare_face": "each element's outermost atom lies at a depth of 0.0 Å for F, 0.0 Å for Ca and 2.1 Å for Rb", "hse06_gap_eV": 8.72, "r2scan_rvv10_gap_without_spin_orbit_coupling_eV": 7.38, "spin_orbit_coupling_included": true, "bare_ionisation_energy_eV": 8.13, "bare_electron_affinity_eV": -0.59}, "film": {"formula": "MgSe2", "space_group": "Pa-3", "lattice_lengths_A": [6.441, 6.441, 6.441], "face": "(100)", "cells_in_the_ending": 1, "outer_planes_before_relaxing": "Se₂, Mg₂ at 0.7 Å, Se₂ at 1.4 Å", "on_the_relaxed_bare_face": "each element's outermost atom lies at a depth of 0.0 Å for Se and 1.0 Å for Mg", "note": "The lattice lengths are the unstrained crystal's, and the bare levels the strained film's.", "hse06_gap_eV": 2.67, "r2scan_rvv10_gap_without_spin_orbit_coupling_eV": 2.09, "spin_orbit_coupling_included": true, "bare_ionisation_energy_eV": 5.92, "bare_electron_affinity_eV": 3.26}, "fit": "1 cell of MgSe₂(100) on 2 of RbCaF₃(100), with [001] along [011], in 39.4 Å² and 86 atoms; the film is strained by −2.6% and −2.6% in the plane and +1.9% along its normal", "values": {"valence_offset_eV": 4.4, "conduction_offset_eV": -1.65, "work_of_separation_J_per_m2": 0.52, "shortest_distance_across_A": 1.97, "interface_dipole_eV": 2.19, "alignment": "straddling (type I), with the lower conduction edge in MgSe₂ and the higher valence edge in MgSe₂"}, "standard_errors": {}, "definitions": {"valence_offset_eV": "The film's valence edge less the substrate's.", "conduction_offset_eV": "The film's conduction edge less the substrate's.", "work_of_separation_J_per_m2": "The energy to part the interface into two relaxed slabs, with the film still strained.", "shortest_distance_across_A": "The shortest distance between an atom of the substrate and one of the film.", "interface_dipole_eV": "How far joining raises the film's levels against the substrate's, from where a common vacuum level puts them."}, "search": ["the learned potential PET-MAD, with D3's dispersion, relaxed 32 placings of 2 pairs of endings, and has a work of separation of 0.62 J/m² for this one", "RbCaF₃ ends, before relaxing and in one cell of its face, in CaF₂, RbF at 2.2 Å", "MgSe₂ ends, before relaxing and in one cell of its face, in Se₂, Mg₂ at 0.7 Å, Se₂ at 1.4 Å"], "other_endings": ["in the same DFT with RbCaF₃ ending in RbF, CaF₂ at 2.2 Å, which ranks 0.26 J/m² behind: valence offset +3.40 eV, conduction offset −2.66 eV, dipole +0.94 eV and work of separation 0.26 J/m², with a bare ionisation energy of 8.38 eV for RbCaF₃ and Se–Rb nearest across (its joined cell's furthest atom, of Rb, moved 0.38 Å)"], "bonding": "shortest distance across 1.97 Å (Mg–F, the film's atom first); contacts within 1.17 times their covalent radii and 0.7 Å of both atoms' shortest: Mg–F 2.5 per nm² at 1.97 Å, Se–Ca 5.1 per nm² at 2.95–3.01 Å", "structure": {"cell_A": [[4.438, 4.438, 0.0], [-4.438, 4.438, 0.0], [0.0, 0.0, 53.76]], "symbols": "Rb F Ca F F Rb F Ca F F Rb F Ca F F Rb F Ca F F Rb F Ca F F Rb F Ca F F Rb F Ca F F Rb F Ca F F Rb F Ca F F Rb F Ca F F Se Se Mg Mg Se Se Se Se Mg Mg Se Se Se Se Mg Mg Se Se Se Se Mg Mg Se Se Se Se Mg Mg Se Se Se Se Mg Mg Se Se", "substrate_atoms": 50, "positions_from_the_learned_potential_A": [[4.44, 4.44, 6.9], [2.22, 2.22, 6.68], [2.21, 2.22, 8.88], [-0.0, 2.21, 8.92], [-2.22, 4.44, 8.92], [4.43, 4.43, 11.15], [2.22, 2.22, 11.12], [2.22, 2.22, 13.33], [0.0, 2.22, 13.33], [-2.22, 4.44, 13.33], [0.0, 0.0, 15.55], [2.22, 2.22, 15.55], [2.22, 2.22, 17.77], [0.0, 2.22, 17.77], [-2.22, 4.44, 17.77], [0.0, 0.0, 19.99], [2.22, 2.22, 19.99], [2.22, 2.22, 22.21], [0.0, 2.22, 22.21], [-2.22, 4.44, 22.21], [0.0, 0.05, 24.32], [-1.94, 6.54, 24.46], [2.16, 2.21, 26.62], [-0.04, 2.33, 26.3], [-2.59, 4.42, 26.53], [-0.0, 4.44, 6.9], [-2.22, 2.22, 6.68], [2.21, 6.65, 8.88], [-0.0, 6.65, 8.92], [2.21, 4.44, 8.92], [-0.01, 4.43, 11.15], [-2.22, 2.22, 11.12], [2.22, 6.66, 13.33], [0.0, 6.66, 13.33], [2.22, 4.44, 13.33], [0.0, 4.44, 15.55], [2.22, 6.66, 15.55], [2.22, 6.66, 17.77], [0.0, 6.66, 17.77], [2.22, 4.44, 17.77], [0.0, 4.44, 19.99], [2.22, 6.66, 19.99], [2.22, 6.66, 22.21], [0.0, 6.66, 22.21], [2.22, 4.44, 22.21], [-0.02, 4.41, 24.33], [1.94, 6.75, 24.43], [2.17, 6.64, 26.6], [-0.05, 6.05, 27.59], [2.28, 4.43, 26.16], [-3.5, 5.18, 47.08], [0.01, 6.11, 47.08], [-2.37, 2.98, 46.1], [2.25, 2.8, 46.1], [3.46, 5.14, 45.66], [-0.03, 4.19, 45.66], [-2.29, 6.34, 43.64], [1.17, 7.32, 43.64], [-0.06, 5.07, 43.03], [-0.11, 0.68, 43.03], [2.15, 3.83, 42.27], [-1.34, 2.88, 42.27], [-3.56, 5.11, 40.41], [-0.07, 6.05, 40.42], [-2.29, 2.89, 39.7], [2.15, 2.89, 39.7], [3.42, 5.11, 38.99], [-0.08, 4.16, 38.99], [-2.3, 6.38, 37.13], [1.2, 7.33, 37.13], [-0.08, 5.11, 36.42], [-0.07, 0.67, 36.42], [2.15, 3.83, 35.71], [-1.34, 2.88, 35.71], [-3.55, 5.1, 33.89], [-0.07, 6.04, 33.85], [-2.28, 2.91, 33.15], [2.11, 2.86, 33.15], [3.38, 5.08, 32.55], [-0.07, 4.18, 32.38], [-2.22, 6.36, 30.52], [1.25, 7.31, 30.57], [-0.03, 5.29, 29.39], [-0.1, 0.67, 30.14], [2.23, 3.86, 29.12], [-1.21, 2.9, 29.25]], "relaxed_positions_A": [[4.44, 4.44, 6.9], [2.22, 2.22, 6.68], [2.21, 2.22, 8.88], [-0.0, 2.21, 8.92], [-2.22, 4.44, 8.92], [4.43, 4.43, 11.15], [2.22, 2.22, 11.12], [2.22, 2.22, 13.33], [0.0, 2.22, 13.33], [-2.22, 4.44, 13.33], [0.0, 0.0, 15.55], [2.22, 2.22, 15.55], [2.22, 2.22, 17.77], [0.0, 2.22, 17.77], [-2.22, 4.44, 17.77], [0.0, 0.0, 19.99], [2.22, 2.22, 19.99], [2.22, 2.22, 22.21], [0.0, 2.22, 22.21], [-2.22, 4.44, 22.21], [0.0, 0.04, 24.31], [-1.94, 6.54, 24.44], [2.15, 2.2, 26.61], [-0.04, 2.28, 26.25], [-2.54, 4.41, 26.45], [-0.0, 4.44, 6.9], [-2.22, 2.22, 6.68], [2.21, 6.65, 8.88], [-0.0, 6.65, 8.92], [2.21, 4.44, 8.92], [-0.01, 4.43, 11.15], [-2.22, 2.22, 11.12], [2.22, 6.66, 13.33], [0.0, 6.66, 13.33], [2.22, 4.44, 13.33], [0.0, 4.44, 15.55], [2.22, 6.66, 15.55], [2.22, 6.66, 17.77], [0.0, 6.66, 17.77], [2.22, 4.44, 17.77], [0.0, 4.44, 19.99], [2.22, 6.66, 19.99], [2.22, 6.66, 22.21], [0.0, 6.66, 22.21], [2.22, 4.44, 22.21], [-0.02, 4.41, 24.35], [1.92, 6.74, 24.41], [2.18, 6.62, 26.57], [-0.03, 6.04, 27.58], [2.26, 4.42, 26.11], [-3.49, 5.19, 47.11], [0.02, 6.11, 47.11], [-2.36, 2.99, 46.14], [2.26, 2.81, 46.14], [3.47, 5.15, 45.7], [-0.02, 4.2, 45.69], [-2.28, 6.35, 43.68], [1.18, 7.33, 43.68], [-0.05, 5.07, 43.06], [-0.1, 0.68, 43.07], [2.16, 3.84, 42.31], [-1.34, 2.89, 42.31], [-3.56, 5.11, 40.45], [-0.06, 6.06, 40.45], [-2.29, 2.89, 39.74], [2.15, 2.89, 39.74], [3.42, 5.11, 39.03], [-0.07, 4.16, 39.03], [-2.29, 6.38, 37.17], [1.21, 7.33, 37.17], [-0.07, 5.11, 36.46], [-0.07, 0.67, 36.46], [2.16, 3.84, 35.75], [-1.34, 2.89, 35.74], [-3.55, 5.11, 33.91], [-0.06, 6.05, 33.87], [-2.27, 2.92, 33.17], [2.12, 2.87, 33.17], [3.39, 5.09, 32.55], [-0.06, 4.21, 32.37], [-2.21, 6.37, 30.5], [1.26, 7.33, 30.57], [-0.01, 5.3, 29.41], [-0.1, 0.7, 30.14], [2.25, 3.86, 29.11], [-1.21, 2.92, 29.24]], "largest_force_eV_per_A": 0.037}, "run_times": ["structure search with the learned potential PET-MAD and D3 (86 atoms): 168 s on 16 vCPUs (AMD EPYC).", "r²SCAN+rVV10 potentials and edges of a bulk crystal in our DFT code, 2 runs (5 to 12 atoms): 3 to 12 s each on 16 vCPUs (AMD EPYC, Intel Xeon).", "HSE06 band edges of a bulk crystal in our DFT code, 2 runs (5 to 12 atoms): 7 to 14 s each on 16 vCPUs (AMD EPYC, Intel Xeon).", "r²SCAN+rVV10 relaxation of a slab in our DFT code, 5 runs (36 to 86 atoms): 34 to 400 s each on 16 vCPUs (AMD EPYC, Intel Xeon).", "r²SCAN+rVV10 single point of a slab in our DFT code, 5 runs (36 to 86 atoms): 26 to 141 s each on 16 vCPUs (AMD EPYC)."]}